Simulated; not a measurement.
{"property": "local vibrational modes of a defect", "host": "α-Al₂O₃", "formula": "Al2O3", "defect": "C on a site of O paired with Si on a site of Al", "symbol": "C_O–Si_Al", "charge": "-1", "space_group_of_the_host": "R-3c", "series": ["Local modes of C on a site of O paired with another defect, in α-Al₂O₃", "Local modes of C_O–Si_Al in α-Al₂O₃, by charge", "Local modes of C_O–Si_Al(-1) across hosts"], "method": "Every value is calculated by DFT, and not measured, in the plane-wave PAW program VASP 6.6.1, and is in the meta-GGA r²SCAN unless it's under another method's name. The cell has 80 sites, on the lattice of r²SCAN in our DFT code, with one mean-value k-point, a cutoff of 500 eV and the PAW files Al, C_GW_new, O_GW_new and Si. Its charge has a uniform background, and its forces no correction for that. Each run began with a rough one in PBEsol, from neutral atoms, whose mismatch in charge can set off a BRMIX warning there. The form and spin that it starts from were the lowest at this charge in HSE06, in a search of many sites, shapes and spins in our DFT code, on an earlier build, in which this charge is stable for some Fermi levels. That leaves out states whose carrier spreads into the host's bands. Such a search misses a lower form in about 4% of cases. r²SCAN relaxed that start, and moved each light atom (Si#2 and C#1) by ±0.02 Å along three axes. The other force constants began as the perfect supercell's in r²SCAN, with guessed springs for new bonds. Those that a local mode needs were then calculated, by further moves along it, until at least 95% of it lay along calculated moves. That analysis is by our own code. To compare methods, the screened hybrid HSE06 and the GGAs PBEsol and RPBE were each set to relax the defect in that cell, and to move it there along the highest of those modes, up to three (only the highest of a degenerate set), allowing for a small change in their shape. All keep that one lattice. Each method's own would change its values. There is no dispersion term, spin–orbit coupling, temperature or zero-point expansion of the lattice.", "lab_check": "For modes of heavier atoms, r²SCAN passed a check against 45 measured lines in semiconductors, with none in an oxide. It found no mode for one. Its harmonic values of the rest were 2.0% off on average and 9% at worst, and its changes between defects in one host were 8% off, with the right sign in 269 of the 270 that were over 3%. HSE06 was about 2% off, and PBEsol and RPBE 3 to 4% too low. Over both H and heavier atoms, 45 isotope shifts were 4.6% off. Most of the measured lines were read in abstracts, reviews and tables, and no mode in a gap of the host's bands was among them.", "known_error": "In 95 defects in oxides, nitrides and other crystals with wide gaps, a cell of about twice this size changed local modes by 0.5% on average and 2.6% at most, but for one that relaxed otherwise. A 2×2×2 k-mesh changed those of about 120 defects by 0.2% on average and 3% at most. Harder PAW files at 950 eV changed 115 defects' modes by 0.5% on average and 7% at most. Moving every atom changed three defects' by at most 0.2%. A mode near a band's edge can count as local in one cell and not in another, and one can be missed if it's weakly localised, above all in a gap, or if it lies mostly on a displaced neighbour. Under 1,000 cm⁻¹ HSE06's values, which come from its forces, are now and then rough. ", "definitions": "A local mode here lies outside the perfect crystal's phonon bands (over 1% above their top, or in a gap and 2.5% clear of them), and has at least 30% of its kinetic energy on the light atoms and their neighbours. The defect's other atoms may have modes of their own, which are given apart, and only where they were calculated and lie over 2% above the bands. The point group is that of the atoms within about 3 Å of the defect, to 0.05 Å. Modes that it makes degenerate are given as one, at their mean, since the cell's shape and its k-points can split them, and can lower the point group too. Wavenumbers are harmonic unless they're called anharmonic, and are for each element's commonest isotope. Whether a mode shows in infrared absorption or Raman scattering isn't calculated. A light atom's force constants and own wavenumbers are with every other atom held, along its three principal axes, and aren't lines of a spectrum. Its quartiles are those of the wavenumbers among which its kinetic energy along that axis is shared once all atoms move. Inside the host's bands these are rough, since they rest mostly on the perfect crystal's force constants, and are no sharp lines. A small v is a vacancy.", "structure_in_r²SCAN": {"shape": "One C lies on a 4-fold site of O, with 1 Si at 1.72 Å and 3 Al at 1.86 to 1.93 Å. One Si lies on a 6-fold site of Al, with 1 C at 1.72 Å and 5 O at 1.80 to 2.06 Å. Those two atoms are 1.72 Å apart.", "point_group": "C1", "atoms_Å": {"C#1": "0.000 0.000 0.000", "Si#2": "0.687 -1.400 -0.727", "O#3": "-0.170 -2.814 -0.027", "O#4": "2.338 -1.566 -0.016", "Al#5": "-1.670 -0.065 0.813", "Al#6": "0.693 1.257 -1.276", "Al#7": "0.656 1.261 1.310", "O#8": "1.398 -2.661 -2.080", "O#9": "-0.756 -1.480 -2.197", "O#10": "1.474 -0.196 -2.206"}, "largest_force_left_eV/Å": 0.006}, "electrons_in_r²SCAN": {"net_spin_μB": 0, "least_gap_within_one_spin_at_the_k_point_eV": 4.58, "energies_of_other_net_spins_above_it_unrelaxed_eV": {"2 μB": 4.89}}, "top_of_the_host's_phonon_bands_in_r²SCAN": "877 cm⁻¹, from the force constants of a perfect cell of 190 sites. Those lack the long-range field of the longest longitudinal optical waves, which may lie higher, or in a gap. Without that field a gap among the optical bands can also close, and a mode in it then isn't listed.", "local_modes": [{"r²SCAN_wavenumber_cm⁻¹": 1132, "degeneracy": 1, "lies": "29% above the host's phonon bands", "motion": "It mainly stretches Si#2–C#1.", "shares_of_its_kinetic_energy": {"C#1": 0.82, "Si#2": 0.11, "Al#5": 0.02}, "moves_for_a_longest_of_1": {"C#1": "-0.50 0.62 0.60", "Si#2": "0.10 -0.19 -0.10", "Al#5": "0.09 -0.01 -0.05", "Al#7": "0.00 -0.04 -0.04", "O#10": "0.04 0.01 -0.05"}, "changes_of_bonds_with_those_moves": {"C#1–Si#2": 1.2, "Si#2–O#8": -0.2, "C#1–Al#5": -0.8, "C#1–Al#6": 0.2, "C#1–Al#7": -0.7}, "direction_of_C#1's_move": "53° from the c axis", "isotopes_in_r²SCAN": [{"change": "³⁰Si in place of ²⁸Si at Si#2", "wavenumber_cm⁻¹": 1128, "shift_cm⁻¹": -4.0}, {"change": "¹³C in place of ¹²C at C#1", "wavenumber_cm⁻¹": 1096, "shift_cm⁻¹": -36.4}], "by_method_cm⁻¹": {"r²SCAN": 1132, "HSE06": 1125, "PBEsol": 1115, "RPBE": 1130}, "methods'_range_as_%_of_their_mean": 1.5}, {"r²SCAN_wavenumber_cm⁻¹": 961, "degeneracy": 1, "lies": "10% above the host's phonon bands", "shares_of_its_kinetic_energy": {"C#1": 0.75, "Al#5": 0.06, "Al#6": 0.03, "Si#2": 0.03}, "moves_for_a_longest_of_1": {"C#1": "-0.65 -0.72 0.24", "Si#2": "0.00 0.12 0.02", "O#3": "-0.02 0.06 -0.01", "O#4": "0.02 -0.06 0.00", "Al#5": "0.17 0.03 -0.08", "Al#6": "0.06 0.09 -0.07", "Al#7": "0.04 0.05 0.02", "O#9": "-0.01 -0.03 0.05", "O#10": "0.04 -0.06 -0.08"}, "changes_of_bonds_with_those_moves": {"C#1–Si#2": -0.33, "C#1–Al#5": -0.9, "C#1–Al#6": 1.0, "C#1–Al#7": 0.59}, "direction_of_C#1's_move": "76° from the c axis", "isotopes_in_r²SCAN": [{"change": "³⁰Si in place of ²⁸Si at Si#2", "wavenumber_cm⁻¹": 960, "shift_cm⁻¹": -0.8}, {"change": "¹³C in place of ¹²C at C#1", "wavenumber_cm⁻¹": 933, "shift_cm⁻¹": -27.5}], "by_method_cm⁻¹": {"r²SCAN": 961, "HSE06": 958, "PBEsol": 941, "RPBE": 953}, "methods'_range_as_%_of_their_mean": 2.1}], "light_atoms_in_r²SCAN": [{"atom": "Si#2", "neighbours_Å": {"C#1": 1.721, "O#3": 1.796, "O#4": 1.805, "O#8": 1.981, "O#9": 2.062, "O#10": 2.063}, "principal_axes": [{"axis": "-0.40 0.85 0.34", "force_constant_eV/Å²": 37.7, "own_wavenumber_cm⁻¹": 605, "quartiles_cm⁻¹": [310, 500, 660]}, {"axis": "0.90 0.43 -0.04", "force_constant_eV/Å²": 20.0, "own_wavenumber_cm⁻¹": 441, "quartiles_cm⁻¹": [250, 350, 530]}, {"axis": "0.18 -0.29 0.94", "force_constant_eV/Å²": 15.0, "own_wavenumber_cm⁻¹": 382, "quartiles_cm⁻¹": [220, 280, 430]}]}, {"atom": "C#1", "neighbours_Å": {"Si#2": 1.721, "Al#5": 1.859, "Al#6": 1.921, "Al#7": 1.933}, "principal_axes": [{"axis": "0.51 -0.60 -0.61", "force_constant_eV/Å²": 48.2, "own_wavenumber_cm⁻¹": 1045, "quartiles_cm⁻¹": [1130, 1130, 1130]}, {"axis": "-0.63 -0.75 0.21", "force_constant_eV/Å²": 33.8, "own_wavenumber_cm⁻¹": 876, "quartiles_cm⁻¹": [870, 960, 960]}, {"axis": "0.59 -0.28 0.76", "force_constant_eV/Å²": 17.0, "own_wavenumber_cm⁻¹": 620, "quartiles_cm⁻¹": [470, 660, 710]}]}], "bonds_by_method_Å": {"C#1–Si#2": {"r²SCAN": 1.721, "HSE06": 1.727, "PBEsol": 1.729, "RPBE": 1.724}}, "host_crystal": {"primitive_cell_Å": ["-4.7596 0.0000 0.0000", "2.3798 -4.1219 0.0000", "-2.3798 1.3740 4.3321"], "supercell_matrices": {"80 sites": [[-2, -2, 0], [-2, 0, 0], [0, 0, -2]]}}, "run_times": ["r²SCAN relaxation, force constants and local modes, in VASP, in the small cell (80 atoms): 1,338 s on 16 vCPUs (AMD EPYC).", "HSE06 relaxation and displacements, in VASP, in the small cell (80 atoms): 1,298 s on 16 vCPUs (AMD EPYC).", "PBEsol relaxation and displacements, in VASP, in the small cell (80 atoms): 194 s on 16 vCPUs (AMD EPYC).", "RPBE relaxation and displacements, in VASP, in the small cell (80 atoms): 263 s on 16 vCPUs (AMD EPYC).", "r²SCAN single point at another spin, in VASP, in the small cell (80 atoms): 169 s on 16 vCPUs (AMD EPYC)."]}